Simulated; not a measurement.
{"series": "Core-level shifts of the host's atoms around a guest on a site of Ga next to an interstitial H in zinc-blende GaSb", "what_changes": "the guest and the charge, and with them at times the shape or the kind of site", "about": "These values are gathered from the members' own records, and the series may have further members that aren't given here. A pair of members is compared in the methods that have both. The methods disagree on it if two put it in opposite orders, each by more than any stated margin, and it's otherwise too close to tell if one is within that margin. Signs are counted likewise. A percentage is null where the mean size is within the margin. Agreement between methods doesn't show that they're right.", "quantities": [{"quantity": "the Sb 3d shift of the defect's own Sb, or else of the one whose bonds it changes most, or if our count of bonds finds none, of the one within 5.5 Å that has the largest initial-state shift, against its own site in the perfect crystal (or, if it's on none, the mean of the sites), in eV", "methods_and_checks": ["Each is a ΔSCF shift in VASP, with a whole core hole, on r²SCAN's structure in a cell of 216 sites, and is positive for a higher binding energy. A small v is a vacancy. This method missed its lab check: r²SCAN's shifts of hosts' atoms were a mean 56% off those measured for the same bonds at surfaces, at interfaces and in films, mostly too large at charged defects and too small at neutral ones, and its shifts of guests were 89% off. That of Si–H in silicon had the wrong sign, and no metal's line was checked. With one k-point, atoms that should be alike beside a deep defect in silicon can differ in their places and shifts, and the most shifted of them is the one given. This host's narrow gap probably gives it the same error."], "members": [{"member": "Be_Ga–H_i(0)", "note": "The Sb is on or near a site of its own, 1.8 Å from the nearest part of the defect, and has 1 H at 1.76 Å, 3 Ga at 2.67 Å and 1 Be at 3.35 Å.", "r²SCAN": 0.65, "HSE06": 0.7, "PBEsol": 0.57}, {"member": "Zn_Ga–H_i(0)", "note": "The Sb is on or near a site of its own, 1.7 Å from the nearest part of the defect, and has 1 H at 1.73 Å and 3 Ga at 2.66 Å.", "r²SCAN": 0.52, "HSE06": 0.56}], "agreement": {"margin": 0.1, "all methods": {"on_each_member's_sign": {"agree": 2, "disagree": 0}, "on_each_pair's_order": {"agree": 1, "disagree": 0}}, "HSE06 against r²SCAN": {"on_each_member's_sign": {"agree": 2, "disagree": 0}, "on_each_pair's_order": {"agree": 1, "disagree": 0}, "mean_difference": 0.045, "mean_absolute_difference_as_percent_of_the_mean_size": 7.7, "mean_absolute_difference_in_changes_between_members_as_percent_of_their_mean_size": 7.7}}}]}